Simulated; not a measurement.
{"material": "Pnma Ni₃B(010) on P-3m1 HfSe₂(0001)", "family": "metals on semiconductors and insulators", "design": {"substrate": "HfSe2", "film": "Ni3B", "fit": 1}, "method": "One abrupt interface between two stoichiometric slabs in vacuum, at 0 K, with the film strained to the substrate. Indices are on the axes of each space group's standard setting. Each crystal was relaxed beforehand in r²SCAN+rVV10 in VASP. The learned potential PET-MAD ranked its faces and endings, and with D3 chose the arrangement, and but for magnetic metals and some other magnets set the film's thinning and inner displacements and each slab's far face, which DFT holds as they are. r²SCAN+rVV10 in our DFT code (PAW, 480 eV, dipole correction) relaxed up to 6 Å on each side of the interface, and the same atoms of each slab alone, for up to three pairs of endings. The values are those of the pair with the highest work of separation less the cost of its two cuts, which is the potential's less what the bare slabs gain in DFT. Band edges are those of the unstrained bulk crystals in HSE06, plus any spin–orbit shift from r²SCAN in VASP, lined up by the atoms' potentials in each slab's middle, and followed to the interface along any field there.", "check_against_measurements": {"summary": "The barriers were compared with published measurements on 249 pairs, whatever face was measured and with a pair's two barriers related by its measured gap, and were 0.45 eV off for electrons and 0.53 for holes (root mean square), with the largest misses on wide gaps. Their differences between two substrates under one metal beat predicting none, though for electrons only narrowly without the gaps of over 5 eV, but those between two metals on one substrate didn't: they were 0.44 eV off against 0.38, though 70% of those measured at 0.2 eV or more had the right sign. The works were compared with those of 62 pairs, mostly from liquid drops on ceramics or glass and then raised by 28% (the median by which the solid metals' calculated surface energies exceed their liquids' measured surface tensions), and were 0.76 J/m² too high on average, most of all on nitrides, SiC and diamond, and their differences were worse than predicting none (1.04 against 0.54 J/m²). The dipole is unchecked. Where two metals' barriers were calculated to differ by 0.65 eV or more, the measured difference was typically a third of that, so a ranking of metals is the calculation's, and may not hold in real contacts. The 25 electron barriers that were calculated at 0.6 eV or less, with 1.5 eV or more for holes, were 0.5 eV too low on average. About a fifth of the library was added after this comparison: most of its magnets, ordered alloys and semimetals, every crystal of over 24 atoms, and those with Pr, Nd or a noble gas. Eleven electron barriers with those metals, seven of them Cr's, were then 0.77 eV off, or 0.43 without Cr on BN, which was 2.2 eV too low. Three more were stopped unfinished.", "properties": {"electron barrier": {"bar": "missed, with an error in a change of substrate of 0.63 eV, against a bar of 0.40 and 1.31 for predicting no change", "least_change_taken_as_resolved": "0.65 eV"}, "hole barrier": {"bar": "missed, with an error in a change of substrate of 0.80 eV, against a bar of 0.40 and 1.71 for predicting no change", "least_change_taken_as_resolved": "0.8 eV"}}, "failed": {"a barrier's change between two metals on one substrate": "an error of 0.44 eV, against a bar of 0.40 and 0.38 for predicting no change", "work of separation": "an error in a change of 1.04 J/m², against a bar of 0.45 and 0.54 for predicting no change"}}, "known_limit": "Against measurements of liquid metals on crystals with a gap, this method's works of separation did worse than predicting no change. They are those of ideal, clean faces, and can be many times the measured ones, above all on diamond, SiC and nitrides.", "warnings": ["Nothing tests how far the two crystals would react in time, or whether this interface could be grown. Other faces, endings or oxygen contents can give very different values."], "caution": "Some of these results are doubtful; see the notes after them.", "substrate": {"formula": "HfSe2", "space_group": "P-3m1", "lattice_lengths_A": [3.755, 3.755, 6.19], "face": "(0001)", "cells_in_the_ending": 1, "outer_planes_before_relaxing": "Se, Hf at 1.6 Å", "on_the_relaxed_bare_face": "each element's outermost atom lies at a depth of 0.0 Å for Se and 1.6 Å for Hf", "hse06_gap_eV": 1.0, "r2scan_rvv10_gap_without_spin_orbit_coupling_eV": 0.78, "spin_orbit_coupling_included": true, "bare_ionisation_energy_eV": 5.87, "bare_electron_affinity_eV": 4.87}, "film": {"formula": "Ni3B", "space_group": "Pnma", "lattice_lengths_A": [5.139, 6.54, 4.328], "face": "(010)", "cells_in_the_ending": 1, "outer_planes_before_relaxing": "Ni₂, Ni₂B₂ at 1.2 Å, Ni₂ at 2.5 Å", "on_the_relaxed_bare_face": "each element's outermost atom lies at a depth of 0.0 Å for Ni and 1.2 Å for B", "note": "The lattice lengths are the unstrained crystal's, and the bare levels the strained film's.", "bare_work_function_eV": 4.42}, "fit": "4 cells of Ni₃B(010) on 7 of HfSe₂(0001), with [102] along [5-4-10], in 85.5 Å² and 212 atoms; the film is strained by −0.6% and −3.4% in the plane and +2.4% along its normal", "values": {"electron_barrier_eV": 0.2, "hole_barrier_eV": 0.8, "work_of_separation_J_per_m2": 1.53, "shortest_distance_across_A": 2.2, "interface_dipole_eV": -0.65}, "standard_errors": {"electron_barrier_eV": 0.2, "hole_barrier_eV": 0.2, "interface_dipole_eV": 0.2}, "definitions": {"electron_barrier_eV": "The substrate's conduction edge less the Fermi level.", "hole_barrier_eV": "The Fermi level less the substrate's valence edge.", "work_of_separation_J_per_m2": "The energy to part the interface into two relaxed slabs, with the film still strained.", "shortest_distance_across_A": "The shortest distance between an atom of the substrate and one of the film.", "interface_dipole_eV": "How far joining raises the film's levels against the substrate's, from where a common vacuum level puts them.", "standard_errors": "Rough allowances for tied endings, a field in a slab, charge in r²SCAN's bands or a semimetal's gap on the k-mesh. They aren't statistical, and leave out the method's own error."}, "search": ["the learned potential PET-MAD, with D3's dispersion, relaxed 48 placings of 3 pairs of endings, and has a work of separation of 1.72 J/m² for this one", "HfSe₂ ends, before relaxing and in one cell of its face, in Se, Hf at 1.6 Å", "Ni₃B ends, before relaxing and in one cell of its face, in Ni₂, Ni₂B₂ at 1.2 Å, Ni₂ at 2.5 Å"], "other_endings": ["in the same DFT with Ni₃B ending in Ni₂, Ni₂ at 0.8 Å, Ni₂B₂ at 2.0 Å, which ranks 0.15 J/m² behind: electron barrier 0.21 eV, hole barrier 0.79 eV, dipole −0.10 eV and work of separation 1.59 J/m², with a bare work function of 4.97 eV for Ni₃B and Ni–Se nearest across (its joined cell's furthest atom, of Ni, moved 0.73 Å; less sure, for charge in r²SCAN's own bands)", "in the same DFT with Ni₃B ending in Ni₂B₂, Ni₂ at 1.2 Å, Ni₂ at 2.0 Å, which ranks 0.82 J/m² behind: electron barrier 0.18 eV, hole barrier 0.81 eV, dipole +0.06 eV and work of separation 0.92 J/m², with a bare work function of 5.11 eV for Ni₃B and Ni–Se nearest across (its joined cell's furthest atom, of B, moved 0.33 Å; less sure, for charge in r²SCAN's own bands)"], "bonding": "shortest distance across 2.20 Å (Ni–Se, the film's atom first); contacts within 1.17 times their covalent radii and 0.7 Å of both atoms' shortest: Ni–Se 16.4 per nm² at 2.20–2.82 Å", "structure": {"cell_A": [[-1.877, 9.755, 0.0], [-7.51, -6.503, 0.0], [0.0, 0.0, 50.4]], "symbols": "Se Hf Se Se Hf Se Se Hf Se Se Hf Se Se Hf Se Se Hf Se Se Hf Se Se Hf Se Se Hf Se Se Hf Se Se Hf Se Se Hf Se Se Hf Se Se Hf Se Se Hf Se Se Hf Se Se Hf Se Se Hf Se Se Hf Se Se Hf Se Se Hf Se Se Hf Se Se Hf Se Se Hf Se Se Hf Se Se Hf Se Se Hf Se Se Hf Se Ni Ni Ni Ni B B Ni Ni Ni Ni Ni Ni B B Ni Ni Ni Ni Ni Ni B B Ni Ni Ni Ni Ni Ni B B Ni Ni Ni Ni Ni Ni B B Ni Ni Ni Ni Ni Ni B B Ni Ni Ni Ni Ni Ni B B Ni Ni Ni Ni Ni Ni B B Ni Ni Ni Ni Ni Ni B B Ni Ni Ni Ni Ni Ni B B Ni Ni Ni Ni Ni Ni B B Ni Ni Ni Ni Ni Ni B B Ni Ni Ni Ni Ni Ni B B Ni Ni Ni Ni Ni Ni B B Ni Ni Ni Ni Ni Ni B B Ni Ni Ni Ni Ni Ni B B Ni Ni", "substrate_atoms": 84, "positions_from_the_learned_potential_A": [[-3.76, -2.17, 7.28], [-5.64, -3.26, 8.83], [-5.63, -1.08, 10.38], [-3.75, -2.17, 13.49], [-5.63, -3.25, 15.04], [-5.63, -1.08, 16.6], [-3.75, -2.17, 19.68], [-5.63, -3.25, 21.23], [-5.63, -1.08, 22.79], [-3.73, -2.15, 25.91], [-5.57, -3.33, 27.34], [-5.82, -1.17, 28.91], [-5.63, 1.08, 7.28], [-7.51, -0.01, 8.83], [-7.51, 2.17, 10.38], [-5.63, 1.08, 13.49], [-7.51, -0.0, 15.04], [-7.51, 2.17, 16.6], [-5.63, 1.08, 19.68], [-7.51, -0.0, 21.23], [-7.51, 2.17, 22.79], [-5.6, 1.03, 25.93], [-7.6, -0.07, 27.25], [-7.58, 2.09, 28.76], [-1.88, 1.08, 7.28], [-3.76, -0.01, 8.83], [-3.76, 2.17, 10.38], [-1.88, 1.08, 13.49], [-3.75, -0.0, 15.04], [-3.75, 2.17, 16.6], [-1.88, 1.08, 19.68], [-3.75, -0.0, 21.23], [-3.75, 2.17, 22.79], [-2.0, 1.07, 25.87], [-3.77, -0.03, 27.57], [-3.69, 2.16, 29.18], [-3.76, 4.33, 7.28], [-5.64, 3.25, 8.83], [-5.63, 5.42, 10.38], [-3.75, 4.34, 13.49], [-5.63, 3.25, 15.04], [-5.63, 5.42, 16.6], [-3.75, 4.34, 19.68], [-5.63, 3.25, 21.23], [-5.63, 5.42, 22.79], [-3.74, 4.3, 25.91], [-5.54, 3.21, 27.47], [-5.68, 5.39, 29.13], [-7.51, 4.33, 7.28], [-1.88, 9.75, 8.83], [-7.51, -4.33, 10.38], [-7.51, 4.34, 13.49], [0.0, 0.0, 15.04], [-7.51, -4.34, 16.6], [-7.51, 4.34, 19.68], [0.0, 0.0, 21.23], [-7.51, -4.34, 22.79], [-7.42, 4.27, 25.84], [-0.04, -0.02, 27.2], [-7.41, -4.47, 28.9], [-7.51, -2.17, 7.28], [-1.88, 3.25, 8.83], [-1.88, 5.42, 10.38], [-7.51, -2.17, 13.49], [-1.88, 3.25, 15.04], [-1.88, 5.42, 16.6], [-7.51, -2.17, 19.68], [-1.88, 3.25, 21.23], [-1.88, 5.42, 22.79], [-7.52, -2.27, 25.84], [-1.88, 3.19, 27.45], [-1.9, 5.34, 29.04], [-1.88, 7.59, 7.28], [-3.76, 6.5, 8.83], [-1.88, -1.08, 10.38], [-1.88, 7.59, 13.49], [-3.75, 6.5, 15.04], [-1.88, -1.08, 16.6], [-1.88, 7.59, 19.68], [-3.75, 6.5, 21.23], [-1.88, -1.08, 22.79], [-1.98, 7.51, 25.8], [-3.81, 6.45, 27.48], [-1.77, -1.09, 28.98], [-4.39, 1.46, 43.12], [-3.01, 3.66, 43.12], [-3.5, -0.74, 42.01], [-2.24, 1.6, 42.01], [-4.4, 3.0, 41.93], [-1.48, 3.43, 41.93], [-3.01, 3.68, 40.68], [-4.36, 1.45, 40.68], [-2.46, 0.26, 39.9], [-1.1, 2.49, 39.89], [-1.99, 4.7, 38.63], [-3.21, 2.31, 38.63], [-1.08, 0.92, 38.64], [-4.0, 0.51, 38.64], [-1.1, 2.49, 37.39], [-2.45, 0.26, 37.39], [-4.37, 1.45, 36.56], [-3.01, 3.68, 36.56], [-3.47, -0.77, 35.31], [-2.25, 1.62, 35.31], [-4.39, 3.01, 35.3], [-1.47, 3.43, 35.31], [-3.02, 3.69, 34.05], [-4.36, 1.45, 34.06], [-2.45, 0.26, 33.22], [-1.14, 2.5, 33.21], [-1.99, 4.67, 31.96], [-3.26, 2.35, 31.91], [-1.12, 0.95, 31.96], [-4.02, 0.52, 32.09], [-1.13, 2.54, 30.74], [-2.55, 0.28, 30.71], [-8.14, -1.8, 43.12], [-6.77, 0.41, 43.12], [-7.26, -3.99, 42.01], [-5.99, -1.66, 42.01], [-8.15, -0.25, 41.93], [-5.24, 0.18, 41.93], [-6.77, 0.43, 40.68], [-8.12, -1.8, 40.68], [-6.21, -2.99, 39.9], [-4.86, -0.77, 39.89], [-5.75, 1.44, 38.63], [-6.97, -0.94, 38.63], [-4.83, -2.33, 38.64], [-7.76, -2.75, 38.64], [-4.85, -0.77, 37.39], [-6.21, -2.99, 37.39], [-8.13, -1.8, 36.56], [-6.77, 0.42, 36.56], [-7.23, -4.01, 35.3], [-6.01, -1.64, 35.32], [-8.17, -0.23, 35.32], [-5.21, 0.17, 35.31], [-6.78, 0.43, 34.08], [-8.12, -1.81, 34.06], [-6.22, -3.01, 33.22], [-4.87, -0.78, 33.28], [-5.74, 1.44, 32.02], [-6.99, -0.94, 32.01], [-4.82, -2.35, 32.04], [-7.74, -2.75, 32.0], [-4.86, -0.75, 30.88], [-6.2, -2.94, 30.69], [-3.45, 7.96, 43.12], [-0.2, 0.41, 43.12], [-2.56, 5.77, 42.01], [-8.81, 1.6, 42.01], [-1.58, -0.25, 41.93], [-8.05, 3.43, 41.93], [-0.2, 0.43, 40.68], [-3.42, 7.95, 40.68], [-1.52, 6.76, 39.9], [-7.67, 2.49, 39.89], [-6.68, -5.06, 38.63], [-2.27, 8.82, 38.63], [-7.65, 0.92, 38.64], [-3.06, 7.01, 38.64], [-7.67, 2.49, 37.39], [-1.52, 6.76, 37.39], [-3.43, 7.95, 36.56], [-0.2, 0.42, 36.56], [-2.55, 5.74, 35.3], [-8.83, 1.63, 35.32], [-1.58, -0.24, 35.3], [-8.04, 3.44, 35.29], [-0.21, 0.46, 34.06], [-3.43, 7.95, 34.06], [-1.54, 6.75, 33.26], [-7.7, 2.5, 33.28], [-6.69, -5.06, 31.96], [-2.33, 8.86, 31.98], [-7.62, 0.91, 32.11], [-3.05, 7.02, 32.01], [-7.68, 2.48, 30.92], [-1.46, 6.8, 30.81], [-7.21, 4.71, 43.12], [-3.95, -2.85, 43.12], [-6.32, 2.52, 42.01], [-5.05, 4.85, 42.01], [-5.34, -3.51, 41.93], [-4.3, 6.68, 41.93], [-3.95, -2.82, 40.68], [-7.18, 4.7, 40.68], [-5.27, 3.51, 39.9], [-3.92, 5.74, 39.89], [-2.93, -1.81, 38.63], [-6.03, 5.56, 38.63], [-3.89, 4.17, 38.64], [-6.82, 3.76, 38.64], [-3.91, 5.74, 37.39], [-5.27, 3.51, 37.39], [-7.19, 4.7, 36.56], [-3.95, -2.83, 36.56], [-6.29, 2.5, 35.31], [-5.06, 4.87, 35.3], [-5.33, -3.49, 35.31], [-4.29, 6.68, 35.31], [-3.96, -2.85, 34.04], [-7.16, 4.71, 34.04], [-5.25, 3.52, 33.2], [-3.93, 5.74, 33.19], [-2.91, -1.83, 31.98], [-6.01, 5.57, 31.85], [-3.92, 4.22, 31.95], [-6.81, 3.78, 32.05], [-3.82, 5.78, 30.63], [-5.27, 3.48, 30.64]], "relaxed_positions_A": [[-3.76, -2.17, 7.28], [-5.64, -3.26, 8.83], [-5.63, -1.08, 10.38], [-3.75, -2.17, 13.49], [-5.63, -3.25, 15.04], [-5.63, -1.08, 16.6], [-3.75, -2.17, 19.68], [-5.63, -3.25, 21.23], [-5.63, -1.08, 22.79], [-3.74, -2.16, 25.88], [-5.58, -3.32, 27.34], [-5.83, -1.17, 28.91], [-5.63, 1.08, 7.28], [-7.51, -0.01, 8.83], [-7.51, 2.17, 10.38], [-5.63, 1.08, 13.49], [-7.51, 0.0, 15.04], [-7.51, 2.17, 16.6], [-5.63, 1.08, 19.68], [-7.51, 0.0, 21.23], [-7.51, 2.17, 22.79], [-5.59, 1.03, 25.89], [-7.59, -0.05, 27.23], [-7.6, 2.08, 28.77], [-1.88, 1.08, 7.28], [-3.76, -0.01, 8.83], [-3.76, 2.17, 10.38], [-1.88, 1.08, 13.49], [-3.75, 0.0, 15.04], [-3.75, 2.17, 16.6], [-1.88, 1.08, 19.68], [-3.75, 0.0, 21.23], [-3.75, 2.17, 22.79], [-2.01, 1.07, 25.87], [-3.78, -0.07, 27.58], [-3.7, 2.16, 29.16], [-3.76, 4.33, 7.28], [-5.64, 3.25, 8.83], [-5.63, 5.42, 10.38], [-3.75, 4.34, 13.49], [-5.63, 3.25, 15.04], [-5.63, 5.42, 16.6], [-3.75, 4.34, 19.68], [-5.63, 3.25, 21.23], [-5.63, 5.42, 22.79], [-3.75, 4.3, 25.89], [-5.56, 3.19, 27.45], [-5.66, 5.38, 29.1], [-7.51, 4.33, 7.28], [-1.88, 9.75, 8.83], [-7.51, -4.33, 10.38], [-7.51, 4.34, 13.49], [0.0, 0.0, 15.04], [-7.51, -4.34, 16.6], [-7.51, 4.34, 19.68], [0.0, 0.0, 21.23], [-7.51, -4.34, 22.79], [-7.42, 4.28, 25.81], [-0.03, -0.02, 27.18], [-7.41, -4.47, 28.9], [-7.51, -2.17, 7.28], [-1.88, 3.25, 8.83], [-1.88, 5.42, 10.38], [-7.51, -2.17, 13.49], [-1.88, 3.25, 15.04], [-1.88, 5.42, 16.6], [-7.51, -2.17, 19.68], [-1.88, 3.25, 21.23], [-1.88, 5.42, 22.79], [-7.52, -2.26, 25.82], [-1.87, 3.19, 27.43], [-1.89, 5.36, 29.0], [-1.88, 7.59, 7.28], [-3.76, 6.5, 8.83], [-1.88, -1.08, 10.38], [-1.88, 7.59, 13.49], [-3.75, 6.5, 15.04], [-1.88, -1.08, 16.6], [-1.88, 7.59, 19.68], [-3.75, 6.5, 21.23], [-1.88, -1.08, 22.79], [-1.98, 7.52, 25.76], [-3.82, 6.45, 27.46], [-1.76, -1.09, 28.96], [-4.4, 1.46, 43.16], [-3.02, 3.66, 43.16], [-3.51, -0.73, 42.04], [-2.24, 1.6, 42.04], [-4.4, 3.0, 41.97], [-1.49, 3.43, 41.97], [-3.02, 3.69, 40.72], [-4.37, 1.45, 40.72], [-2.46, 0.26, 39.93], [-1.11, 2.49, 39.93], [-2.0, 4.7, 38.66], [-3.22, 2.32, 38.66], [-1.08, 0.92, 38.68], [-4.01, 0.51, 38.67], [-1.1, 2.49, 37.42], [-2.46, 0.26, 37.42], [-4.38, 1.45, 36.59], [-3.02, 3.68, 36.59], [-3.48, -0.77, 35.34], [-2.27, 1.63, 35.34], [-4.39, 3.02, 35.33], [-1.48, 3.44, 35.34], [-3.02, 3.68, 34.06], [-4.38, 1.45, 34.08], [-2.46, 0.28, 33.24], [-1.13, 2.49, 33.22], [-1.98, 4.68, 31.98], [-3.24, 2.36, 31.93], [-1.12, 0.95, 31.97], [-4.01, 0.53, 32.08], [-1.13, 2.54, 30.74], [-2.54, 0.28, 30.71], [-8.15, -1.79, 43.16], [-6.77, 0.41, 43.16], [-7.26, -3.98, 42.04], [-6.0, -1.65, 42.04], [-8.16, -0.25, 41.97], [-5.24, 0.18, 41.97], [-6.77, 0.44, 40.72], [-8.12, -1.8, 40.72], [-6.22, -2.99, 39.93], [-4.86, -0.76, 39.93], [-5.75, 1.45, 38.66], [-6.97, -0.93, 38.66], [-4.84, -2.33, 38.68], [-7.76, -2.74, 38.67], [-4.86, -0.76, 37.42], [-6.21, -2.99, 37.42], [-8.13, -1.8, 36.59], [-6.77, 0.43, 36.59], [-7.24, -4.01, 35.33], [-6.02, -1.64, 35.34], [-8.17, -0.23, 35.34], [-5.23, 0.18, 35.34], [-6.78, 0.42, 34.09], [-8.14, -1.8, 34.08], [-6.22, -3.0, 33.24], [-4.85, -0.79, 33.29], [-5.72, 1.46, 32.04], [-6.97, -0.95, 32.03], [-4.82, -2.35, 32.03], [-7.73, -2.76, 32.0], [-4.85, -0.75, 30.88], [-6.19, -2.94, 30.7], [-3.46, 7.96, 43.16], [-0.2, 0.41, 43.16], [-2.57, 5.77, 42.04], [-8.81, 1.6, 42.04], [-1.59, -0.25, 41.97], [-8.06, 3.43, 41.97], [-0.2, 0.44, 40.72], [-3.43, 7.96, 40.72], [-1.52, 6.77, 39.93], [-7.68, 2.49, 39.93], [-6.69, -5.05, 38.66], [-2.28, 8.82, 38.66], [-7.65, 0.92, 38.68], [-3.07, 7.01, 38.67], [-7.67, 2.49, 37.42], [-1.52, 6.77, 37.42], [-3.44, 7.96, 36.59], [-0.2, 0.43, 36.59], [-2.56, 5.74, 35.33], [-8.85, 1.63, 35.35], [-1.58, -0.23, 35.33], [-8.05, 3.45, 35.33], [-0.22, 0.45, 34.07], [-3.45, 7.96, 34.08], [-1.55, 6.77, 33.28], [-7.69, 2.5, 33.29], [-6.7, -5.05, 31.96], [-2.33, 8.86, 32.0], [-7.6, 0.9, 32.12], [-3.04, 7.0, 31.99], [-7.68, 2.47, 30.93], [-1.44, 6.79, 30.81], [-7.21, 4.71, 43.16], [-3.96, -2.84, 43.16], [-6.32, 2.52, 42.04], [-5.06, 4.85, 42.04], [-5.34, -3.5, 41.97], [-4.31, 6.69, 41.97], [-3.96, -2.82, 40.72], [-7.18, 4.7, 40.72], [-5.28, 3.51, 39.93], [-3.92, 5.74, 39.93], [-2.94, -1.8, 38.66], [-6.03, 5.57, 38.66], [-3.9, 4.18, 38.68], [-6.82, 3.76, 38.67], [-3.92, 5.74, 37.42], [-5.28, 3.52, 37.42], [-7.19, 4.71, 36.59], [-3.96, -2.82, 36.59], [-6.3, 2.5, 35.34], [-5.08, 4.87, 35.33], [-5.33, -3.49, 35.33], [-4.3, 6.69, 35.34], [-3.95, -2.86, 34.06], [-7.19, 4.71, 34.05], [-5.26, 3.53, 33.22], [-3.91, 5.74, 33.21], [-2.9, -1.82, 32.0], [-5.99, 5.58, 31.89], [-3.92, 4.22, 31.95], [-6.81, 3.79, 32.05], [-3.81, 5.76, 30.63], [-5.28, 3.49, 30.65]], "largest_force_eV_per_A": 0.007}, "notes_on_the_results": {"warnings": ["The Fermi level has reached r²SCAN's own conduction band, whose carriers hold it back, so the barriers are less sure. The edges are read just behind the relaxed atoms."]}, "run_times": ["structure search with the learned potential PET-MAD and D3 (212 atoms): 274 s on 16 vCPUs (Intel Xeon).", "r²SCAN+rVV10 potentials and edges of a bulk crystal in our DFT code (3 atoms): 3 s on 16 vCPUs (AMD EPYC).", "HSE06 band edges of a bulk crystal in our DFT code (3 atoms): 6 s on 16 vCPUs (AMD EPYC).", "r²SCAN+rVV10 relaxation of a slab in our DFT code, 7 runs (84 to 212 atoms): 66 to 3,112 s each on 16 vCPUs (Intel Xeon).", "r²SCAN+rVV10 single point of a slab in our DFT code, 3 runs (212 atoms): 1,107 to 1,588 s each on 60 vCPUs (Intel Xeon).", "r²SCAN+rVV10 single point of a slab in our DFT code, 4 runs (84 to 128 atoms): 232 to 473 s each on 16 vCPUs (Intel Xeon)."]}